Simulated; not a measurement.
{"film": "amorphous In–Zn oxide (In:Zn = 5:1)", "defect": "one F in place of an O", "series": "F atoms in place of O in amorphous In–Zn oxide (In:Zn = 5:1), from site to site", "method": "Plane-wave PAW DFT in our DFT code, at the one k-point (¼, ¼, ¼) and at the film's own fixed lattice. r²SCAN found the structures, with the middle of a smooth cutoff at 330 eV in the searches and then at 540 eV. HSE06, DD-PBE0 and HISS are single points at those structures, at 510 eV. DD-PBE0 has 1/ε∞ = 0.244 of exact exchange, by the film's calculated ε∞, and HISS is a double range-separated hybrid. An even number of electrons was relaxed without spin, and then tested for a lower magnetic state in r²SCAN, but not in the hybrids. \"HSE06, relaxed\" is no single point, but has each structure converged again in HSE06. At each charge DFT relaxed starting structures about the site. Where a first round of those gave a form of the wanted sort, with an even number of electrons, a learned potential proposed more. The lowest form of that sort was taken, which needn't be the lowest in the cell. Where hops were searched, it then settled, step by step, into any lower minimum that it reaches with its charge kept, either over less than 0.2 eV or, if that minimum is no hop away, by a way no higher than its lowest hop. The film wasn't annealed about it. At +1 it's the ion F⁻ at the chosen O's site, or within 2.5 Å of it. At −1, r²SCAN searched for a form that traps two further electrons on metals, of which one lies within 4.2 Å of that site or of the ion. Where there is none, or the level (+1/−1) lies over the conduction edge, it's a shallow donor as far as this search shows, and any such trap is at most metastable. Its starts had the ion at or beside its site, so that form and level are for an ion that has had no time to diffuse away. Parting into a neutral vacancy and a distant ion is often lower, and is estimated apart, where both were calculated. That adds the vacancy's formation energy to that of the added ion that is its cell's lowest in r²SCAN, with no interaction or barrier. Charge 0 wasn't searched, since all three traps of one electron that we tested gave it to the band in a larger cell. A hop moves the defect by over 1.5 Å, or changes which anions are bonded to each other. It keeps its charge all the way, and in r²SCAN has a barrier back of at least 0.15 eV. Ways on which the charge leaves for a band weren't aimed at, and don't count. A move of under 2.5 Å counts only if the ion both loses a metal and gains one. Changing places with an O was hardly searched. A hop may only cross the void that it's in, and leaving that can take several times as much, so the lowest doesn't show how mobile it is. Its hops were aimed at places between the film's atoms. Most leave its own site vacant, though an O may move in. Those by way of a second vacancy, which may be far lower, weren't searched. A hop's barrier is r²SCAN's highest saddle over the start, with no zero-point energy or correction for images. Where it has several, those within 0.1 eV of that one were tested too, and some lower ones, as where its prefactor is large. Its rate adds the waiting time over any of them that lengthens the wait by a quarter or more in some method. An untested one may still be the slowest. A rate is along that one way, and counts no time in any minimum but the start. A hop's end may fall further. A single hop may be undone, so these aren't the activation energies of diffusion. Climbing-image nudged elastic bands (NEBs) ran towards the likeliest neighbouring minima. A saddle was sought at each hump, and any that converged was relaxed down both sides, until saddles, or NEBs with no hump, joined the two ends, or a few rounds had run. The lowest hops found are given, with each sort of end in turn. Rates are from harmonic transition-state theory with quantum modes and no thermal expansion, times Skodje and Truhlar's tunnelling factor for a parabolic barrier. A prefactor is one saddle's rate divided by exp(−barrier/kT), so it includes the zero-point energy, which the barrier leaves out. Every method's rate has r²SCAN's prefactor, in which any other mode within 15 cm⁻¹ of zero counts as 15. The modes are the whole cell's, at the lower cutoff. Structures and charges are r²SCAN's. A way that was still unjoined after a few rounds of NEBs was dropped, unless those put it under every joined hop, in which case more were run. In, Ga and Zn count as bonded to O, F or N within 2.65, 2.35 and 2.5 Å, and to Cl within 0.35 more. Two anions are bonded within 2.1 Å, or 2.3 with Cl. A metal's count of O leaves out an added O₂. Its bond to O is broken or made if it passes that length by 0.15 Å on both sides.", "film's_making": "The film is modelled by 7 cubic, periodic and stoichiometric cells of 174 atoms, with no surface and no hydrogen of their own. A learned potential cooled each from a melt, at 30 K/ps from 1,900 to 700 K, at no pressure. Most compositions were cooled more slowly, but those like this one then tend to crystallise. 1 more of this film's cells was dropped for beginning to crystallise. r²SCAN relaxed the cells to zero pressure, though a cube keeps a shear stress of about 1 GPa, and aged them: it put a vacancy (neutral, and +2) or a proton at each O, or a hydride beside each metal atom, relaxed, undid that and relaxed again, and kept any form that was over 0.04 eV lower with no O–O or metal–metal bond. A wider search can still find lower ones. A sputtered or ALD film isn't made so, and its structure may differ.", "known_errors": "At 14 sites of seven such defects in two compositions, r²SCAN's search was repeated with about twice the starts and paths. Two, of F and Cl in an O's place, found lower starts and hadn't ended. Of the others' 14 lowest barriers, eight stayed within 0.05 eV, and six fell, by 3 to 23%, so a lower hop is often missed. Converged again in cells four times as large, in r²SCAN at the lower cutoff, 13 barriers moved by 0.06 eV (root mean square; 4% of their mean), and one of them by about 20%. Another, which moves 26 atoms, didn't converge there. At the same structures, 94 r²SCAN barriers, none of them O₂'s, differed in VASP by 0.05 eV (root mean square; 4% of their mean), and the oxide ion's by 9%. Against the RPA at the same structures, 131 barriers of F, Cl, N₂ and the oxide ion differed by 8% in r²SCAN, 4% in HSE06, 5% in DD-PBE0 and 14% in HISS (root mean squares, over their mean of 1.3 eV). These defects' prefactors weren't tested, and nor was the harmonic approximation.", "lab_check": "We know of no measured barrier or rate that is surely this defect's, so these values are unchecked.", "cell": {"atoms": "In60 Zn12 O102", "side_Å": 13.24, "film's_density_g/cm³": 6.63}, "site": "cell 3, site 164 (In2Zn), an O that was chosen at random, apart from its cell's others", "charges": [{"charge": "+1", "start": {"it_is": "a fluoride ion", "its_anions": [{"atom": "F", "its_metals_(and_how_many_O_each_has)": "Zn at 2.06 Å (4 O), In at 2.23 Å (4 O), In at 2.39 Å (5 O)", "Bader_charge_e": -0.8}]}, "search": "18 relaxations at neighbouring places, 15 NEBs and 13 saddles, some of which may be the same", "hops": [{"hop": "F changes places with an O", "its_move_Å": 2.94, "its_metals": {"kept": "In", "lost": "InZn", "gained": "In2"}, "from_its_site_at_the_start_and_the_end_Å": [0.1, 2.9], "an_O_ends_within_1_Å_of_where_it_was": true, "saddles_on_the_way": 1, "film's_change": {"furthest_move": "F by 2.94 Å", "move_over_0.5_Å": "1 F, 1 O, 1 In and 1 Zn", "bonds_broken": "3 In–O and 1 Zn–O", "bonds_made": "2 In–O and 1 Zn–O"}, "saddle": {"its_unstable_mode_moves_most": "F", "its_anions": [{"atom": "F", "its_metals_(and_how_many_O_each_has)": "In at 2.21 Å (5 O), In at 2.22 Å (5 O), In at 2.46 Å (5 O)", "Bader_charge_e": -0.8}], "atoms_within_3.5_Å_of_the_moving_F_xyz": "F 0.00 0.00 0.00; In 0.27 -0.42 2.15; In -2.22 -0.05 0.02; O 1.83 -1.38 0.58; O -1.52 1.48 -1.19; In -0.48 -0.09 -2.42; O -1.48 -1.66 -1.34; O -1.57 0.76 1.99; In 0.06 -2.85 -0.21; O -0.63 -2.30 1.68; O 1.65 0.21 -2.52; In 2.57 -1.26 -1.34; O 1.43 2.70 -0.83; In -0.54 3.26 -0.68", "imaginary_wavenumber_cm⁻¹": 33}, "end": {"it_is": "a fluoride ion", "its_anions": [{"atom": "F", "its_metals_(and_how_many_O_each_has)": "In at 2.22 Å (5 O), In at 2.30 Å (5 O), In at 2.39 Å (4 O)", "Bader_charge_e": -0.81}]}, "end_over_the_start_eV": {"r²SCAN": 0.29, "HSE06": 0.24, "DD-PBE0": 0.24, "HISS": 0.21, "HSE06, relaxed": 0.24}, "barrier_eV": {"r²SCAN": 2.08, "HSE06": 2.02, "DD-PBE0": 2.02, "HISS": 1.96, "HSE06, relaxed": 2.02}, "barrier's_range_across_methods": {"eV": 0.13, "percent_of_their_mean": 6}, "zero-point_change_eV": 0.05, "rates": {"100 °C": {"prefactor_THz": 1.0, "log10_of_the_rate_per_second": {"r²SCAN": -16.1, "HSE06": -15.2, "DD-PBE0": -15.2, "HISS": -14.4, "HSE06, relaxed": -15.2}, "range_in_decades": 1.7}, "250 °C": {"prefactor_THz": 1.4, "log10_of_the_rate_per_second": {"r²SCAN": -8.0, "HSE06": -7.3, "DD-PBE0": -7.3, "HISS": -6.7, "HSE06, relaxed": -7.3}, "range_in_decades": 1.2}, "400 °C": {"prefactor_THz": 1.5, "log10_of_the_rate_per_second": {"r²SCAN": -3.4, "HSE06": -2.9, "DD-PBE0": -2.9, "HISS": -2.5, "HSE06, relaxed": -2.9}, "range_in_decades": 1.0}}}], "barriers_of_the_other_hops_that_were_found,_in_r²SCAN_at_the_lower_cutoff_eV": [2.33, 2.63, 3.01]}], "note_on_the_runs": "A run of rough relaxations has up to four, with the time of all and the steps of the longest.", "run_times": ["rough r²SCAN relaxations of a search, in our DFT code, 5 runs (174 atoms): 477 to 1,735 s each on 4 vCPUs (AMD EPYC, AMD EPYC 9755, Intel Xeon).", "rough r²SCAN bands, with their saddles and descents, in our DFT code, 15 runs (174 atoms): 471 to 4,734 s each on 4 vCPUs (AMD EPYC, AMD EPYC 9755, Intel Xeon).", "r²SCAN saddle search and single point, in our DFT code (174 atoms): 300 s on 8 vCPUs (Intel Xeon).", "single points in HSE06, DD-PBE0, HISS, with the search for lower states, in our DFT code, 2 runs (174 atoms): 40 to 42 s each on one H100.", "HSE06 saddle search and single point, in our DFT code (174 atoms): 33 s on one H100.", "r²SCAN relaxation and single point, in our DFT code (174 atoms): 250 s on 8 vCPUs (Intel Xeon).", "HSE06 relaxation and single point, in our DFT code (174 atoms): 22 s on one H100.", "the whole cell's rough r²SCAN force constants, by finite differences, in our DFT code, 2 runs (174 atoms): 210 to 215 s each on one H100."]}